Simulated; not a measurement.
{"formula": "Ni2Ge3", "space_group": "Pnma", "property": "orbital make-up of the electronic states", "method": {"name": "r²SCAN, with Löwdin's projections of the states", "program": "our DFT code", "known_error": "In our tests on 61 crystals, our DFT code and VASP agreed within 0.05 eV on a centre and 1 point on a share nine times in ten, but another choice of orbitals often changes a share by 10 to 60% of itself, and typically moves a centre by 0.1 eV, or by 0.3 for an early metal's d and 0.7 for a metal's p."}, "notes": ["Our DFT code projects the states on free atoms' orbitals, made orthogonal by Löwdin's method, and our own script averages over energy, so counts and shares are approximate.", "A shell's centre is the mean energy of the middle 80% of its filled states, over all its element's atoms, and its marks are the means around their 10% and 90% points. Its count includes its share of the bonds, so a formally empty shell has one too.", "Energies are from the Fermi level, and states are counted down to −12 eV, or −17 for Ge 4s and Ge 4p. A shell may have gaps between its marks, so its centre is a mean and needn't be a level. Weight in a distant band can pull a mark far out, and the centre too.", "Densities of states are of both spins, and are converged to about 5%, except beside narrow peaks and in dips. Those at the Fermi level are averaged over about 0.1 eV, so beside a steep edge they take in its tail.", "The rest of the states lies in shells that aren't named, such as most elements' outer s, or in no orbital, as between the atoms. Most metals' empty p shells aren't projected on, so their neighbours' counts and shares take in part of that weight."], "values": {"filled_shells": {"Ni 3d": {"electrons_per_atom": 8.9, "centre_eV": -2.47, "lower_mark_eV": -4.0, "upper_mark_eV": -1.3}, "Ge 4s": {"electrons_per_atom": 1.5, "centre_eV": -8.57, "lower_mark_eV": -11.6, "upper_mark_eV": -3.2}, "Ge 4p": {"electrons_per_atom": 2.7, "centre_eV": -3.82, "lower_mark_eV": -8.9, "upper_mark_eV": -1.0}}, "states_at_the_fermi_level_per_eV_per_atom": 0.21, "mean_states_per_eV_per_atom_in_ranges_from_the_fermi_level": {"−1.5 to 0 eV": 0.55, "−0.3 to 0 eV": 0.26, "0 to 0.3 eV": 0.23, "0 to 1.5 eV": 0.33}, "shares_at_the_fermi_level_percent": {"Ge 4p": 50, "Ni 3d": 36, "Ge 4s": 9, "the rest": 5}, "states_at_the_fermi_level_per_eV_per_atom_of_its_element": {"Ni 3d": 0.19, "Ge 4s": 0.03, "Ge 4p": 0.17}}, "structure": {"cell": {"a": 15.959, "b": 3.084, "c": 5.946}, "sites": [["Ni", "4c", 0.0007, 0.25, 0.1899], ["Ni", "4c", 0.3332, 0.25, 0.2067], ["Ge", "4c", 0.0704, 0.25, 0.5515], ["Ge", "4c", 0.2672, 0.25, 0.8475], ["Ge", "4c", 0.3911, 0.25, 0.5826]], "relaxed_in": "r²SCAN", "starting_structure": "a guess, made by putting other elements into another crystal's structure, and relaxing or resizing it with learned potentials"}, "ground_state": {"method": "r²SCAN", "program": "our DFT code", "energy_above_hull_meV_per_atom": 86, "magnetic_order": "none"}, "notes_on_the_results": {"notes": ["Within 1.5 eV of the Fermi level the density of states, per eV and atom and averaged over about 0.1 eV, is highest (1.00) at −1.35 eV. Within 1.5 eV of the Fermi level it is lowest (0.21) at the Fermi level."]}, "run_times": {"this_property": ["Our DFT code, r²SCAN single point with density of states (20 atoms, 216 k-points, 1,155-point k-mesh for the density of states): 77 s on 16 vCPUs (AMD EPYC)."]}}